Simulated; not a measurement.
{"material": "C2/c Y₂SiO₅(20-1) on P4/nbm BaAl₂Te₄(100)", "family": "junctions of semiconductors and insulators", "design": {"substrate": "BaAl2Te4", "film": "Y2SiO5", "fit": 1}, "method": "One abrupt interface between two stoichiometric slabs in vacuum, at 0 K, with the film strained to the substrate. Indices are on the axes of each space group's standard setting. Each crystal was relaxed beforehand in r²SCAN+rVV10 in VASP. The learned potential PET-MAD ranked its faces and endings, and with D3 chose the arrangement, and but for magnetic metals and some other magnets set the film's thinning and inner displacements and each slab's far face, which DFT holds as they are. r²SCAN+rVV10 in our DFT code (PAW, 480 eV, dipole correction) relaxed up to 6 Å on each side of the interface, and the same atoms of each slab alone, for up to three pairs of endings. The values are those of the pair with the highest work of separation less the cost of its two cuts, which is the potential's less what the bare slabs gain in DFT. Band edges are those of the unstrained bulk crystals in HSE06, plus any spin–orbit shift from r²SCAN in VASP, lined up by the atoms' potentials in each slab's middle, and followed to the interface along any field there.", "check_against_measurements": {"summary": "The valence offsets were compared with published measurements on 103 pairs, whatever face was measured, and the conduction offsets on 40, many of them derived from measured gaps. They were 0.91 and 0.93 eV off (root mean square). Half of the valence offsets were within 0.38 eV, but 19 missed by over 1 eV, and the worst by 3.9 eV. Sorted afterwards, those with a face that is said to be made neutral by a partly filled plane, or with a warning of a field, did no better than predicting no change, and those with a gap of over 6 eV were about 1.2 eV off. The work and the dipole are unchecked. About a fifth of the library was added after this comparison: most of its magnets, ordered alloys and semimetals, every crystal of over 24 atoms, and those with Pr, Nd or a noble gas.", "properties": {"valence offset": {"bar": "missed, with a mean error in a change of 0.92 eV, against a bar of 0.35 and 1.76 for predicting no change", "least_change_taken_as_resolved": "0.95 eV"}, "conduction offset": {"bar": "missed, with a mean error in a change of 0.70 eV, against a bar of 0.35 and 1.42 for predicting no change", "least_change_taken_as_resolved": "0.95 eV"}}}, "known_limit": "Our DFT code often warns that a k-mesh, which is shifted off Γ, lacks the crystal's symmetry. For 107 bulk crystals with that warning, the HSE06 gaps were within 0.1 eV of VASP's. Its effect on the slabs is untested.", "warnings": ["Only those faces of Y₂SiO₅ that have small cells were tried, so it may have one of lower energy.", "Nothing tests how far the two crystals would react in time, or whether this interface could be grown. Other faces, endings or oxygen contents can give very different values."], "substrate": {"formula": "BaAl2Te4", "space_group": "P4/nbm", "lattice_lengths_A": [8.543, 8.543, 6.718], "face": "(100)", "cells_in_the_ending": 1, "outer_planes_before_relaxing": "Te₂, BaAl₂ at 1.4 Å, Te₂ at 2.9 Å", "on_the_relaxed_bare_face": "each element's outermost atom lies at a depth of 0.0 Å for Te, 1.4 Å for Al and 1.6 Å for Ba", "hse06_gap_eV": 2.01, "r2scan_rvv10_gap_without_spin_orbit_coupling_eV": 1.94, "spin_orbit_coupling_included": true, "bare_ionisation_energy_eV": 5.72, "bare_electron_affinity_eV": 3.7}, "film": {"formula": "Y2SiO5", "space_group": "C2/c", "lattice_lengths_A": [14.412, 6.704, 10.377], "face": "(20-1)", "cells_in_the_ending": 1, "outer_planes_before_relaxing": "O, YO at 1.0 Å, YSiO₂ at 1.5 Å, O at 1.6 Å", "on_the_relaxed_bare_face": "each element's outermost atom lies at a depth of 0.0 Å for O, 0.9 Å for Y and 1.2 Å for Si", "note": "The lattice lengths are the unstrained crystal's, and the bare levels the strained film's.", "hse06_gap_eV": 6.56, "r2scan_rvv10_gap_without_spin_orbit_coupling_eV": 5.42, "spin_orbit_coupling_included": true, "bare_ionisation_energy_eV": 7.35, "bare_electron_affinity_eV": 0.79}, "fit": "2 cells of Y₂SiO₅(20-1) on 2 of BaAl₂Te₄(100), with [010] along [001], in 114.8 Å² and 262 atoms; the film is strained by +0.2% and −4.4% in the plane and +1.4% along its normal", "values": {"valence_offset_eV": -2.39, "conduction_offset_eV": 2.16, "work_of_separation_J_per_m2": 0.51, "shortest_distance_across_A": 2.57, "interface_dipole_eV": -0.75, "alignment": "straddling (type I), with the lower conduction edge in BaAl₂Te₄ and the higher valence edge in BaAl₂Te₄"}, "standard_errors": {}, "definitions": {"valence_offset_eV": "The film's valence edge less the substrate's.", "conduction_offset_eV": "The film's conduction edge less the substrate's.", "work_of_separation_J_per_m2": "The energy to part the interface into two relaxed slabs, with the film still strained.", "shortest_distance_across_A": "The shortest distance between an atom of the substrate and one of the film.", "interface_dipole_eV": "How far joining raises the film's levels against the substrate's, from where a common vacuum level puts them."}, "search": ["the learned potential PET-MAD, with D3's dispersion, relaxed 32 placings, and has a work of separation of 0.53 J/m² for this one", "BaAl₂Te₄ ends, before relaxing and in one cell of its face, in Te₂, BaAl₂ at 1.4 Å, Te₂ at 2.9 Å", "Y₂SiO₅ ends, before relaxing and in one cell of its face, in O, YO at 1.0 Å, YSiO₂ at 1.5 Å, O at 1.6 Å"], "other_endings": [], "bonding": "shortest distance across 2.57 Å (O–Ba, the film's atom first); contacts within 1.17 times their covalent radii and 0.7 Å of both atoms' shortest: O–Ba 1.7 per nm² at 2.57–2.70 Å, Y–Te 4.4 per nm² at 3.19–3.83 Å", "structure": {"cell_A": [[6.718, 0.0, 0.0], [0.0, 17.086, 0.0], [0.0, 0.0, 56.0]], "symbols": "Te Te Ba Al Al Te Te Te Te Ba Al Al Te Te Te Te Ba Al Al Te Te Te Te Ba Al Al Te Te Te Te Ba Al Al Te Te Te Te Ba Al Al Te Te Te Te Ba Al Al Te Te Te Te Ba Al Al Te Te Te Te Ba Al Al Te Te Te Te Ba Al Al Te Te O O Y O Si Y O O O O Y Si O Y O O O O Y O Si Y O O O O Y Si O Y O O O O Y O Si Y O O O O Y Si O Y O O O O Y O Si Y O O O O Y Si O Y O O O O Y O Si Y O O O O Y Si O Y O O O O Y O Si Y O O O O Y Si O Y O O O O Y O Si Y O O O O Y Si O Y O O O O Y O Si Y O O O O Y Si O Y O O O O Y O Si Y O O O O Y Si O Y O O O O Y O Si Y O O O O Y Si O Y O O O O Y O Si Y O O O O Y Si O Y O O O O Y O Si Y O O O O Y Si O Y O O", "substrate_atoms": 70, "positions_from_the_learned_potential_A": [[5.04, 5.76, 6.73], [1.68, 2.79, 6.73], [6.72, 17.09, 8.34], [6.72, 4.27, 8.09], [3.36, 4.28, 8.12], [1.68, 5.7, 9.57], [5.04, 2.84, 9.57], [5.03, 7.1, 11.04], [1.69, 1.44, 11.04], [0.0, 4.27, 12.46], [0.0, 0.0, 12.46], [3.36, 0.0, 12.46], [1.69, 7.11, 13.9], [5.03, 1.44, 13.9], [5.03, 5.71, 15.3], [1.69, 2.84, 15.3], [0.0, 0.0, 16.73], [0.0, 4.27, 16.73], [3.36, 4.27, 16.73], [1.69, 5.71, 18.17], [5.03, 2.84, 18.17], [5.03, 7.11, 19.57], [1.69, 1.44, 19.57], [0.0, 4.27, 21.01], [0.0, 0.0, 21.01], [3.36, 0.0, 21.01], [1.68, 7.12, 22.45], [5.06, 1.43, 22.44], [5.15, 5.74, 23.84], [1.9, 2.84, 23.96], [0.76, 0.06, 25.96], [0.2, 4.36, 25.23], [3.57, 4.31, 25.35], [1.88, 5.94, 26.62], [5.32, 2.93, 26.73], [5.04, 14.3, 6.73], [1.68, 11.33, 6.73], [6.72, 8.54, 8.34], [6.72, 12.82, 8.09], [3.36, 12.82, 8.12], [1.68, 14.25, 9.57], [5.04, 11.39, 9.57], [5.03, 15.64, 11.04], [1.69, 9.99, 11.04], [0.0, 12.81, 12.46], [0.0, 8.54, 12.46], [3.36, 8.54, 12.46], [1.69, 15.65, 13.9], [5.03, 9.98, 13.9], [5.03, 14.25, 15.3], [1.69, 11.38, 15.3], [0.0, 8.54, 16.73], [0.0, 12.81, 16.73], [3.36, 12.81, 16.73], [1.69, 14.25, 18.17], [5.03, 11.38, 18.17], [5.03, 15.65, 19.57], [1.69, 9.98, 19.57], [0.0, 12.81, 21.01], [0.0, 8.54, 21.01], [3.36, 8.54, 21.01], [1.68, 15.72, 22.51], [5.02, 9.94, 22.44], [5.03, 14.41, 23.78], [1.53, 11.24, 23.65], [6.46, 8.47, 25.51], [6.57, 12.71, 25.05], [3.2, 12.87, 24.84], [1.56, 13.86, 26.62], [4.73, 11.27, 26.23], [2.35, 10.11, 49.27], [6.36, 14.75, 48.7], [4.24, 14.26, 48.33], [4.25, 16.48, 48.2], [2.0, 11.09, 48.08], [6.4, 16.88, 48.12], [1.83, 0.53, 47.88], [2.83, 12.51, 48.19], [2.46, 15.1, 47.26], [2.7, 10.34, 46.76], [4.85, 11.12, 47.13], [2.96, 16.65, 47.24], [0.48, 11.47, 47.53], [0.72, 13.8, 47.07], [5.19, 13.28, 46.69], [0.1, 15.83, 46.06], [3.44, 0.07, 45.78], [5.34, 11.01, 45.11], [0.99, 10.55, 45.0], [0.69, 12.98, 44.76], [6.6, 16.19, 44.51], [5.1, 13.15, 44.46], [3.06, 14.13, 44.4], [5.88, 0.53, 44.23], [2.69, 11.66, 43.92], [5.58, 15.16, 43.79], [3.54, 16.16, 43.73], [2.0, 13.11, 43.74], [1.23, 16.32, 43.55], [4.34, 10.18, 43.32], [6.66, 9.75, 43.11], [5.0, 12.19, 42.44], [1.64, 13.49, 42.22], [3.3, 15.92, 41.55], [0.98, 15.49, 41.34], [4.59, 9.35, 41.11], [5.36, 12.56, 40.92], [0.18, 9.51, 40.94], [2.23, 10.51, 40.88], [6.06, 14.01, 40.75], [5.92, 16.58, 40.33], [6.39, 11.54, 40.2], [1.72, 12.53, 40.14], [3.26, 9.48, 40.15], [4.03, 12.69, 39.97], [4.28, 15.1, 39.73], [1.96, 14.66, 39.53], [3.62, 0.02, 38.85], [3.62, 9.86, 38.63], [1.95, 12.3, 37.96], [4.27, 11.86, 37.75], [4.02, 14.27, 37.52], [3.26, 0.39, 37.34], [1.72, 14.43, 37.35], [6.38, 15.43, 37.29], [5.92, 10.38, 37.16], [6.05, 12.95, 36.74], [2.22, 16.45, 36.62], [0.18, 0.36, 36.55], [5.35, 14.4, 36.56], [4.59, 0.52, 36.38], [0.98, 11.47, 36.14], [3.3, 11.04, 35.94], [1.64, 13.48, 35.27], [5.0, 14.78, 35.05], [6.66, 0.13, 34.37], [4.34, 16.78, 34.17], [1.24, 10.64, 33.93], [2.01, 13.86, 33.74], [3.58, 10.79, 33.8], [5.64, 11.86, 33.82], [2.72, 15.31, 33.56], [2.48, 0.85, 33.29], [3.07, 12.82, 33.09], [5.09, 13.82, 33.03], [6.59, 10.81, 33.05], [0.7, 14.01, 32.73], [0.98, 16.43, 32.52], [5.35, 15.96, 32.38], [3.4, 9.85, 31.74], [0.09, 11.17, 31.5], [5.2, 13.68, 30.8], [0.7, 13.16, 30.48], [0.55, 15.44, 29.9], [2.95, 10.36, 30.28], [4.88, 15.82, 30.35], [2.69, 16.74, 30.66], [2.49, 11.92, 30.22], [3.1, 14.67, 29.28], [5.19, 0.79, 29.6], [6.39, 10.13, 29.48], [2.04, 15.91, 29.38], [4.26, 10.45, 29.35], [4.24, 12.7, 29.05], [6.39, 12.19, 28.91], [2.16, 16.91, 28.11], [5.71, 1.57, 49.27], [3.0, 6.21, 48.7], [0.88, 5.72, 48.33], [0.9, 7.93, 48.2], [5.36, 2.55, 48.08], [3.04, 8.33, 48.12], [5.19, 9.07, 47.88], [6.19, 3.97, 48.19], [5.82, 6.56, 47.26], [6.05, 1.79, 46.76], [1.5, 2.58, 47.13], [6.32, 8.11, 47.24], [3.84, 2.93, 47.53], [4.08, 5.26, 47.07], [1.83, 4.74, 46.69], [3.46, 7.29, 46.06], [0.08, 8.61, 45.78], [1.98, 2.46, 45.11], [4.35, 2.0, 45.0], [4.05, 4.43, 44.76], [3.25, 7.65, 44.51], [1.74, 4.61, 44.46], [6.42, 5.59, 44.4], [2.52, 9.07, 44.23], [6.05, 3.12, 43.92], [2.22, 6.62, 43.79], [0.18, 7.61, 43.73], [5.35, 4.57, 43.74], [4.59, 7.78, 43.55], [0.98, 1.64, 43.32], [3.3, 1.2, 43.11], [1.64, 3.64, 42.44], [5.0, 4.95, 42.22], [6.66, 7.38, 41.55], [4.34, 6.95, 41.34], [1.24, 0.81, 41.11], [2.0, 4.02, 40.92], [3.54, 0.97, 40.94], [5.59, 1.96, 40.88], [2.7, 5.47, 40.75], [2.56, 8.04, 40.33], [3.03, 2.99, 40.2], [5.08, 3.99, 40.14], [6.62, 0.94, 40.15], [0.67, 4.15, 39.97], [0.92, 6.56, 39.73], [5.32, 6.12, 39.53], [0.26, 8.56, 38.85], [0.26, 1.32, 38.63], [5.31, 3.75, 37.96], [0.92, 3.32, 37.75], [0.66, 5.73, 37.52], [6.61, 8.94, 37.34], [5.07, 5.89, 37.35], [3.02, 6.88, 37.29], [2.56, 1.84, 37.16], [2.69, 4.41, 36.74], [5.58, 7.91, 36.62], [3.54, 8.9, 36.55], [2.0, 5.86, 36.56], [1.23, 9.07, 36.38], [4.34, 2.93, 36.14], [6.66, 2.49, 35.94], [5.0, 4.93, 35.27], [1.64, 6.24, 35.05], [3.3, 8.67, 34.37], [0.98, 8.24, 34.17], [4.59, 2.1, 33.93], [5.37, 5.33, 33.74], [0.22, 2.25, 33.78], [2.27, 3.32, 33.81], [6.06, 6.78, 33.57], [5.83, 9.4, 33.29], [6.44, 4.29, 33.1], [1.74, 5.28, 33.01], [3.24, 2.27, 33.03], [4.07, 5.48, 32.71], [4.32, 7.9, 32.5], [1.97, 7.43, 32.35], [0.1, 1.26, 31.7], [3.42, 2.64, 31.48], [1.8, 5.16, 30.78], [4.09, 4.66, 30.42], [3.81, 7.02, 29.9], [6.33, 1.78, 30.25], [1.51, 7.29, 30.31], [6.03, 8.13, 30.67], [5.82, 3.31, 30.27], [6.08, 5.89, 29.37], [1.8, 9.4, 29.63], [3.06, 1.61, 29.45], [5.33, 7.34, 29.39], [0.88, 1.93, 29.25], [0.83, 4.18, 29.08], [2.99, 3.65, 28.87], [5.77, 8.24, 28.11]], "relaxed_positions_A": [[5.04, 5.76, 6.73], [1.68, 2.79, 6.73], [6.72, 17.09, 8.34], [6.72, 4.27, 8.09], [3.36, 4.28, 8.12], [1.68, 5.7, 9.57], [5.04, 2.84, 9.57], [5.03, 7.1, 11.04], [1.69, 1.44, 11.04], [0.0, 4.27, 12.46], [0.0, 0.0, 12.46], [3.36, 0.0, 12.46], [1.69, 7.11, 13.9], [5.03, 1.44, 13.9], [5.03, 5.71, 15.3], [1.69, 2.84, 15.3], [0.0, 0.0, 16.73], [0.0, 4.27, 16.73], [3.36, 4.27, 16.73], [1.69, 5.71, 18.17], [5.03, 2.84, 18.17], [5.03, 7.11, 19.57], [1.69, 1.44, 19.57], [0.0, 4.27, 21.01], [0.0, 0.0, 21.01], [3.36, 0.0, 21.01], [1.68, 7.12, 22.46], [5.07, 1.42, 22.46], [5.14, 5.76, 23.83], [1.9, 2.86, 23.94], [0.83, 0.09, 25.96], [0.19, 4.38, 25.21], [3.57, 4.32, 25.34], [1.88, 5.94, 26.62], [5.32, 2.93, 26.71], [5.04, 14.3, 6.73], [1.68, 11.33, 6.73], [6.72, 8.54, 8.34], [6.72, 12.82, 8.09], [3.36, 12.82, 8.12], [1.68, 14.25, 9.57], [5.04, 11.39, 9.57], [5.03, 15.64, 11.04], [1.69, 9.99, 11.04], [0.0, 12.81, 12.46], [0.0, 8.54, 12.46], [3.36, 8.54, 12.46], [1.69, 15.65, 13.9], [5.03, 9.98, 13.9], [5.03, 14.25, 15.3], [1.69, 11.38, 15.3], [0.0, 8.54, 16.73], [0.0, 12.81, 16.73], [3.36, 12.81, 16.73], [1.69, 14.25, 18.17], [5.03, 11.38, 18.17], [5.03, 15.65, 19.57], [1.69, 9.98, 19.57], [0.0, 12.81, 21.01], [0.0, 8.54, 21.01], [3.36, 8.54, 21.01], [1.68, 15.72, 22.51], [5.02, 9.95, 22.44], [5.0, 14.42, 23.8], [1.52, 11.22, 23.65], [6.45, 8.47, 25.52], [6.54, 12.7, 25.04], [3.18, 12.86, 24.83], [1.53, 13.85, 26.61], [4.7, 11.27, 26.24], [2.35, 10.1, 49.28], [6.36, 14.74, 48.7], [4.24, 14.25, 48.34], [4.26, 16.47, 48.21], [2.0, 11.08, 48.08], [6.4, 16.87, 48.12], [1.83, 0.52, 47.89], [2.83, 12.5, 48.19], [2.47, 15.09, 47.26], [2.7, 10.33, 46.76], [4.86, 11.11, 47.14], [2.96, 16.64, 47.24], [0.49, 11.46, 47.53], [0.72, 13.79, 47.07], [5.19, 13.27, 46.7], [0.1, 15.82, 46.06], [3.44, 0.06, 45.79], [5.34, 11.0, 45.12], [0.99, 10.54, 45.0], [0.69, 12.97, 44.77], [6.61, 16.19, 44.51], [5.1, 13.14, 44.46], [3.07, 14.12, 44.4], [5.88, 0.52, 44.23], [2.69, 11.66, 43.92], [5.58, 15.16, 43.79], [3.54, 16.15, 43.73], [2.0, 13.1, 43.74], [1.23, 16.31, 43.56], [4.34, 10.17, 43.32], [6.66, 9.74, 43.12], [5.0, 12.18, 42.45], [1.64, 13.48, 42.22], [3.3, 15.92, 41.55], [0.98, 15.48, 41.34], [4.6, 9.34, 41.11], [5.36, 12.56, 40.93], [0.19, 9.5, 40.94], [2.23, 10.5, 40.88], [6.06, 14.0, 40.75], [5.92, 16.57, 40.33], [6.39, 11.53, 40.21], [1.72, 12.52, 40.15], [3.26, 9.47, 40.15], [4.03, 12.68, 39.97], [4.28, 15.09, 39.73], [1.96, 14.66, 39.53], [3.62, 0.01, 38.86], [3.62, 9.85, 38.64], [1.96, 12.29, 37.97], [4.28, 11.85, 37.76], [4.02, 14.26, 37.52], [3.26, 0.39, 37.34], [1.72, 14.42, 37.35], [6.38, 15.42, 37.3], [5.92, 10.38, 37.16], [6.05, 12.95, 36.74], [2.23, 16.45, 36.62], [0.18, 0.35, 36.56], [5.36, 14.39, 36.57], [4.59, 0.51, 36.38], [0.98, 11.46, 36.15], [3.3, 11.03, 35.94], [1.64, 13.47, 35.27], [5.0, 14.77, 35.05], [6.66, 0.12, 34.38], [4.34, 16.77, 34.17], [1.24, 10.63, 33.94], [2.01, 13.85, 33.75], [3.58, 10.78, 33.8], [5.64, 11.86, 33.84], [2.71, 15.31, 33.57], [2.48, 0.85, 33.3], [3.08, 12.82, 33.1], [5.1, 13.81, 33.03], [6.59, 10.8, 33.05], [0.71, 14.01, 32.74], [0.99, 16.42, 32.51], [5.35, 15.96, 32.39], [3.38, 9.84, 31.75], [0.08, 11.17, 31.5], [5.2, 13.68, 30.81], [0.71, 13.17, 30.49], [0.57, 15.45, 29.93], [2.95, 10.35, 30.28], [4.89, 15.82, 30.36], [2.7, 16.74, 30.69], [2.47, 11.91, 30.2], [3.1, 14.66, 29.3], [5.2, 0.78, 29.6], [6.41, 10.13, 29.48], [2.05, 15.91, 29.4], [4.28, 10.45, 29.38], [4.25, 12.69, 29.07], [6.38, 12.2, 28.92], [2.2, 16.91, 28.13], [5.71, 1.56, 49.28], [3.0, 6.2, 48.7], [0.88, 5.71, 48.34], [0.9, 7.93, 48.21], [5.36, 2.54, 48.08], [3.04, 8.33, 48.12], [5.19, 9.06, 47.89], [6.19, 3.96, 48.19], [5.83, 6.55, 47.26], [6.06, 1.79, 46.76], [1.5, 2.57, 47.14], [6.32, 8.1, 47.24], [3.85, 2.92, 47.53], [4.08, 5.25, 47.07], [1.83, 4.73, 46.7], [3.46, 7.28, 46.06], [0.09, 8.6, 45.79], [1.98, 2.46, 45.12], [4.35, 2.0, 45.0], [4.05, 4.42, 44.77], [3.25, 7.64, 44.51], [1.74, 4.6, 44.46], [6.42, 5.58, 44.4], [2.52, 9.07, 44.23], [6.05, 3.11, 43.92], [2.23, 6.61, 43.79], [0.18, 7.61, 43.73], [5.36, 4.56, 43.74], [4.59, 7.77, 43.56], [0.98, 1.63, 43.32], [3.3, 1.2, 43.12], [1.64, 3.64, 42.45], [5.0, 4.94, 42.22], [6.66, 7.37, 41.55], [4.34, 6.94, 41.34], [1.24, 0.8, 41.11], [2.0, 4.01, 40.93], [3.54, 0.96, 40.94], [5.59, 1.96, 40.88], [2.7, 5.46, 40.75], [2.56, 8.03, 40.33], [3.03, 2.99, 40.21], [5.08, 3.98, 40.15], [6.62, 0.93, 40.15], [0.67, 4.14, 39.97], [0.92, 6.55, 39.73], [5.32, 6.11, 39.53], [0.26, 8.55, 38.86], [0.26, 1.31, 38.64], [5.32, 3.74, 37.97], [0.92, 3.31, 37.76], [0.66, 5.72, 37.52], [6.62, 8.93, 37.34], [5.08, 5.88, 37.35], [3.03, 6.87, 37.3], [2.56, 1.83, 37.16], [2.69, 4.4, 36.74], [5.58, 7.9, 36.62], [3.54, 8.9, 36.56], [2.0, 5.85, 36.57], [1.23, 9.06, 36.38], [4.34, 2.92, 36.15], [6.66, 2.49, 35.94], [5.0, 4.93, 35.27], [1.64, 6.23, 35.05], [3.3, 8.66, 34.38], [0.98, 8.23, 34.17], [4.6, 2.09, 33.94], [5.37, 5.32, 33.74], [0.22, 2.24, 33.79], [2.28, 3.32, 33.83], [6.05, 6.78, 33.58], [5.83, 9.39, 33.29], [6.44, 4.28, 33.11], [1.74, 5.28, 33.01], [3.23, 2.27, 33.04], [4.07, 5.47, 32.72], [4.32, 7.89, 32.49], [1.97, 7.42, 32.35], [0.1, 1.26, 31.7], [3.41, 2.65, 31.49], [1.81, 5.16, 30.78], [4.09, 4.67, 30.43], [3.82, 7.03, 29.94], [6.33, 1.77, 30.25], [1.51, 7.29, 30.31], [6.04, 8.14, 30.68], [5.8, 3.31, 30.26], [6.09, 5.9, 29.39], [1.82, 9.38, 29.61], [3.07, 1.62, 29.47], [5.34, 7.35, 29.4], [0.89, 1.93, 29.26], [0.84, 4.17, 29.08], [2.99, 3.66, 28.88], [5.78, 8.25, 28.12]], "largest_force_eV_per_A": 0.052}, "run_times": ["structure search with the learned potential PET-MAD and D3 (262 atoms): 820 s on 16 vCPUs (AMD EPYC).", "r²SCAN+rVV10 potentials and edges of a bulk crystal in our DFT code, 2 runs (14 to 32 atoms): 7 to 22 s each on 16 vCPUs (AMD EPYC, Intel Xeon).", "HSE06 band edges of a bulk crystal in our DFT code (14 atoms): 13 s on 16 vCPUs (Intel Xeon).", "HSE06 band edges of a bulk crystal in our DFT code (32 atoms): 7 s on 60 vCPUs (AMD EPYC).", "r²SCAN+rVV10 relaxation of a slab in our DFT code (262 atoms): 1,108 s on 60 vCPUs (AMD EPYC).", "r²SCAN+rVV10 single point of a slab in our DFT code (262 atoms): 290 s on 60 vCPUs (AMD EPYC).", "r²SCAN+rVV10 relaxation of a slab in our DFT code, 2 runs (70 to 192 atoms): 170 to 328 s each on 16 vCPUs (AMD EPYC, Intel Xeon).", "r²SCAN+rVV10 single point of a slab in our DFT code, 2 runs (70 to 192 atoms): 96 to 164 s each on 16 vCPUs (AMD EPYC, Intel Xeon)."]}